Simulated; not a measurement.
{"formula": "MgZrAu", "space_group": "P6_3/mmc", "property": "plasma frequency and Fermi velocity", "method": {"name": "r²SCAN", "program": "The DFT code and BoltzTraP2 26.3.1", "known_error": "In our tests on 28 metals, its plasma frequencies missed the measured ones by 13% in the median and were mostly too high, most of all in the magnets Fe and FeSn, at 1.7 and 2.6 times the measured."}, "notes": ["BoltzTraP2 interpolated the bands from 360 irreducible k-points. The sums over the Fermi surface are at 300 K, without spin–orbit coupling. The plasma frequency is Drude's, unscreened. All electrons are taken to have one mean free path λ, which isn't calculated. Correlations that make electrons heavier are left out."], "values": {"plasma_frequency_eV": 3.96, "rms_fermi_velocity_1e5_m_per_s": 4.51, "resistivity_times_mean_free_path_1e-16_ohm_m2": 15.5, "lowest_plasma_frequency_eV": 3.27, "highest_plasma_frequency_eV": 5.07, "resistivity_times_mean_free_path_along_best_axis_1e-16_ohm_m2": 10.5, "resistivity_times_mean_free_path_along_worst_axis_1e-16_ohm_m2": 20.5}, "structure": {"cell": {"a": 4.819, "c": 5.885}, "sites": [["Mg", "2a", 0, 0, 0], ["Zr", "2c", "1/3", "2/3", 0.25], ["Au", "2d", "1/3", "2/3", 0.75]], "relaxed_in": "r²SCAN", "starting_structure": "a guess, made by putting other elements into another crystal's structure, and relaxing or resizing it with learned potentials"}, "ground_state": {"method": "r²SCAN", "program": "dft", "energy_above_hull_meV_per_atom": 0, "magnetic_order": "none"}, "notes_on_the_results": {"notes": ["The plasma frequency is 3.27 eV in the ab plane and 5.07 along c, with a root mean square of 3.96. On their own k-mesh, these sums have 0.58 states per eV and atom at the Fermi level.", "The resistivity times λ is 20.5 × 10⁻¹⁶ Ω m² in the ab plane and 10.5 along c, with a harmonic mean of 15.5.", "The remaining notes are on the crystal's structure and ground state.", "The crystal's relaxation began in space group Pnma with 12 atoms in the primitive cell, and ended within 0.03 Å of the higher symmetry of space group P6_3/mmc."]}, "run_times": {"this_property": ["r²SCAN single point with band energies, 2 runs (6 atoms, 448 k-points): 10 s (bands at 70 k-points) and 11 s (bands at 144 k-points) on 4 vCPUs (AMD EPYC).", "r²SCAN single point with band energies, 3 runs (6 atoms, 448 k-points): from 7 s (bands at 360 k-points) to 8 s (bands at 320 k-points) on 16 vCPUs (AMD EPYC), summing to 22 s.", "BoltzTraP2, band interpolation and Boltzmann transport, 3 runs (6 atoms): from 4 s (3 bands, 144 irreducible k-points) to 5 s (4 bands, 360 irreducible k-points) on 4 vCPUs (AMD EPYC), summing to 14 s.", "Together these used 8.2 vCPU-minutes."]}}